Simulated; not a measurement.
{"title": "Ordered monolayers of R–SO₃H (R = octadecyl) on bare Ru(0001)", "method": "Plane-wave PAW DFT in VASP 6.6.1, at 0 K with no vibrations. rev-vdW-DF2 relaxed the structures, and r²SCAN+rVV10, optB88-vdW and BEEF-vdW are single points on those. The three vdW-DFs use VASP's recommended PAW datasets at 500 eV, and r²SCAN+rVV10 harder ones at 600 eV. The single points have real-space projectors, a dipole correction and on a metal a finer mesh of k-points than the relaxations. Smearing is Gaussian, of 0.15 eV on a metal and otherwise 0.03, and energies are extrapolated to none. At each density, rigid molecules with extended chains were packed from random starts, the learned potential PET-MAD-S with D3 relaxed and varied the best of those, and DFT relaxed the lowest few. The free molecule is the lowest of up to four conformers, with its chain extended.", "known_errors": "This kind of calculation missed our marks against measured monolayers, each of which was compared at its measured density, or else at the one with the lowest energy per molecule. For 33 layers the change of work function was off by 0.5 to 0.6 eV (69 to 87%, by the functional), mostly too negative, which is about as poor as guessing one value. Only 8 of those were measured from a clean face, and there rev-vdW-DF2 was off by 0.4 eV (56%). The tilts of 22 were off by 23° (109%), mostly too large. The thicknesses of 13 were off by 18%, and the densities of 18 by 19%, both mostly too small. The energies are unchecked. A second, harder search of 55 random layers found a packing over 0.1 eV lower for 3 of them, by up to 0.3 eV (16%). It moved their changes of work function, which depend strongly on the packing, by about 0.14 eV (12%) on average, and by up to 1.6 eV. Finer k-points moved 16 layers' energies by at most 0.02 eV (0.3% on average). The layer is a perfect crystal with at most three molecules in its cell, on a flat face. So small a cell can space the heads unevenly, which overstates a layer's crowding. A real layer has disordered chains, domains and pinholes, and may rebuild the face, as thiolates do on Cu, Ag and Au by binding adatoms. The search started from the stated form of the head, with acidic protons free to move, so another form may be lower. No barrier to forming the layer, or to its falling apart, was calculated. The energies leave out the entropy that a gas loses on binding, and any solvent, so they don't by themselves say which density forms. ", "face": {"name": "bare Ru(0001)", "made": "The slab was cut from the bulk crystal, with 4 atomic layers. The lowest 2 are held at the bulk's places. It keeps the lattice constants of r²SCAN+rVV10, and was relaxed again in each layer's own cell."}, "molecule": {"formula": "C₁₈H₃₈O₃S", "smiles": "OS(=O)(=O)CCCCCCCCCCCCCCCCCC", "R": "octadecyl"}, "equation": "R–SO₃H → RSO₃* + ½ H₂", "notation": "* marks what is on the face, and a negative energy is downhill from the clean face and the gas. A tilt is from the face's normal, and the thickness runs from the clean face's highest atom to each molecule's highest, both other than H, and is averaged over the cell's molecules. The change of work function is that of the vacuum level over the face, against that under the slab.", "layers": [{"molecules_per_nm²": 4.54, "area_per_molecule_Å²": 22.0, "molecules_in_the_cell": 2, "k_points": "5×9", "energy_of_the_equation_per_molecule_eV": {"rev-vdW-DF2": -3.25, "r²SCAN+rVV10": -3.66, "optB88-vdW": -3.95, "BEEF-vdW": -2.34}, "energy_per_area_in_rev-vdW-DF2_eV_per_nm²": -14.8, "change_of_work_function_eV": {"rev-vdW-DF2": -3.02, "r²SCAN+rVV10": -2.99, "optB88-vdW": -2.97, "BEEF-vdW": -2.78}, "work_function_of_the_clean_slab_eV": {"rev-vdW-DF2": 5.34, "r²SCAN+rVV10": 5.16, "optB88-vdW": 5.31, "BEEF-vdW": 5.23}, "tilt_of_each_tail_degrees": [39, 40], "thickness_Å": 20.8, "gauche_bonds_within_the_cell's_tails": 0, "each_molecule's_bonds_to_the_face_Å": ["O–Ru 2.19, O–Ru 2.21, O–Ru 2.23", "O–Ru 2.17, O–Ru 2.23, O–Ru 2.25"], "packings_relaxed_with_the_potential": 80, "DFT's_other_packings_above_it_eV_per_molecule": [0.05, 0.13]}, {"molecules_per_nm²": 3.97, "area_per_molecule_Å²": 25.2, "molecules_in_the_cell": 1, "k_points": "8×9", "energy_of_the_equation_per_molecule_eV": {"rev-vdW-DF2": -3.25, "r²SCAN+rVV10": -3.59, "optB88-vdW": -3.94, "BEEF-vdW": -2.52}, "energy_per_area_in_rev-vdW-DF2_eV_per_nm²": -12.9, "change_of_work_function_eV": {"rev-vdW-DF2": -2.9, "r²SCAN+rVV10": -2.9, "optB88-vdW": -2.85, "BEEF-vdW": -2.68}, "work_function_of_the_clean_slab_eV": {"rev-vdW-DF2": 5.37, "r²SCAN+rVV10": 5.17, "optB88-vdW": 5.32, "BEEF-vdW": 5.23}, "tilt_of_each_tail_degrees": [47], "thickness_Å": 19.0, "gauche_bonds_within_the_cell's_tails": 0, "each_molecule's_bonds_to_the_face_Å": ["O–Ru 2.19, O–Ru 2.21, O–Ru 2.26"], "packings_relaxed_with_the_potential": 80, "DFT's_other_packings_above_it_eV_per_molecule": [0.03, 0.03]}, {"molecules_per_nm²": 3.17, "area_per_molecule_Å²": 31.5, "molecules_in_the_cell": 1, "k_points": "6×9", "energy_of_the_equation_per_molecule_eV": {"rev-vdW-DF2": -3.13, "r²SCAN+rVV10": -3.48, "optB88-vdW": -3.81, "BEEF-vdW": -2.34}, "energy_per_area_in_rev-vdW-DF2_eV_per_nm²": -9.9, "change_of_work_function_eV": {"rev-vdW-DF2": -2.47, "r²SCAN+rVV10": -2.48, "optB88-vdW": -2.44, "BEEF-vdW": -2.27}, "work_function_of_the_clean_slab_eV": {"rev-vdW-DF2": 5.38, "r²SCAN+rVV10": 5.16, "optB88-vdW": 5.32, "BEEF-vdW": 5.23}, "tilt_of_each_tail_degrees": [58], "thickness_Å": 15.9, "gauche_bonds_within_the_cell's_tails": 0, "each_molecule's_bonds_to_the_face_Å": ["O–Ru 2.18, O–Ru 2.22, O–Ru 2.25"], "packings_relaxed_with_the_potential": 80, "DFT's_other_packings_above_it_eV_per_molecule": [0.01, 0.16]}], "between_the_densities": {"molecules_per_nm²_with_the_lowest_energy_per_molecule": {"rev-vdW-DF2": 4.54, "r²SCAN+rVV10": 4.54, "optB88-vdW": 4.54, "BEEF-vdW": 3.97}, "one_density_is_within_0.05_eV_of_the_lowest_in_every_method": false, "energy_of_each_added_molecule_eV": {"from 3.17 to 3.97 per nm²": {"rev-vdW-DF2": -3.7, "r²SCAN+rVV10": -4.0, "optB88-vdW": -4.5, "BEEF-vdW": -3.2}, "from 3.97 to 4.54 per nm²": {"rev-vdW-DF2": -3.3, "r²SCAN+rVV10": -4.1, "optB88-vdW": -4.0, "BEEF-vdW": -1.1}}, "note": "An added molecule's energy is a small difference between two layers, which magnifies their errors several times."}, "structure_of_one_layer": {"molecules_per_nm²": 4.54, "cell_Å": [[-9.44, 2.336, 0.0], [0.0, -4.671, 0.0], [0.0, 0.0, 54.0]], "atoms_Å": ["Ru -6.74 -0.78 1.00 held", "Ru -5.39 -1.56 3.13 held", "Ru -6.74 -0.78 5.27", "Ru -5.41 -1.56 7.32", "Ru -8.09 1.56 1.00 held", "Ru -6.74 0.78 3.13 held", "Ru -8.09 1.56 5.27", "Ru -6.77 0.76 7.33", "Ru -4.05 -0.78 1.00 held", "Ru -2.70 -1.56 3.13 held", "Ru -4.04 -0.78 5.29", "Ru -2.69 -1.55 7.34", "Ru -5.39 -3.11 1.00 held", "Ru -4.05 0.78 3.13 held", "Ru -5.39 -3.12 5.28", "Ru -4.04 0.76 7.34", "Ru -1.35 -0.78 1.00 held", "Ru 0.00 -1.56 3.13 held", "Ru -1.35 -0.78 5.28", "Ru 0.03 -1.55 7.33", "Ru -2.70 -3.11 1.00 held", "Ru -1.35 -3.89 3.13 held", "Ru -2.70 -3.12 5.29", "Ru -1.33 -3.90 7.32", "Ru 0.00 -3.11 1.00 held", "Ru -8.09 -1.56 3.13 held", "Ru 0.01 -3.12 5.27", "Ru -8.09 -1.56 7.29", "O -4.21 0.80 9.56", "S -5.45 1.52 9.92", "O -5.45 2.95 9.51", "O -6.70 0.82 9.53", "C -5.50 1.60 11.70", "C -6.73 2.37 12.18", "C -6.63 2.69 13.68", "C -7.78 3.57 14.17", "C -7.64 3.95 15.65", "C -8.76 4.86 16.15", "C -8.62 5.25 17.62", "C -9.74 6.16 18.11", "C -9.58 6.56 19.58", "C -10.70 7.47 20.08", "C -10.54 7.88 21.54", "C -11.66 8.78 22.06", "C -11.49 9.18 23.52", "C -12.61 10.07 24.05", "C -12.42 10.47 25.52", "C -13.54 11.33 26.07", "C -13.35 11.73 27.53", "C -14.51 12.56 28.08", "H -4.57 2.11 11.99", "H -5.47 0.56 12.06", "H -7.64 1.78 11.96", "H -6.82 3.30 11.60", "H -5.68 3.21 13.87", "H -6.60 1.75 14.27", "H -7.82 4.49 13.56", "H -8.74 3.05 14.02", "H -7.61 3.03 16.26", "H -6.67 4.46 15.80", "H -8.80 5.77 15.53", "H -9.74 4.35 16.00", "H -7.64 5.76 17.76", "H -8.58 4.34 18.24", "H -10.71 5.64 17.98", "H -9.78 7.07 17.48", "H -8.61 7.07 19.72", "H -9.54 5.65 20.21", "H -10.75 8.38 19.45", "H -11.68 6.96 19.95", "H -9.57 8.39 21.68", "H -10.49 6.97 22.17", "H -11.72 9.69 21.43", "H -12.63 8.26 21.93", "H -10.52 9.70 23.64", "H -11.42 8.27 24.15", "H -12.68 10.98 23.43", "H -13.58 9.55 23.94", "H -11.45 11.00 25.63", "H -12.33 9.55 26.14", "H -14.51 10.80 25.96", "H -13.64 12.25 25.45", "H -13.22 10.82 28.14", "H -12.41 12.30 27.63", "H -15.45 11.98 28.04", "H -14.66 13.47 27.49", "H -14.35 12.86 29.13", "O -1.28 -3.75 9.49", "S -1.29 -2.33 9.93", "O -0.04 -1.61 9.56", "O -2.52 -1.60 9.58", "C -1.22 -2.53 11.71", "C -1.17 -1.27 12.57", "C -2.50 -0.85 13.19", "C -2.30 0.07 14.41", "C -3.59 0.47 15.13", "C -3.32 1.36 16.35", "C -4.58 1.75 17.13", "C -4.28 2.64 18.34", "C -5.54 3.04 19.12", "C -5.24 3.94 20.32", "C -6.49 4.35 21.10", "C -6.19 5.25 22.30", "C -7.44 5.66 23.08", "C -7.15 6.55 24.29", "C -8.40 6.96 25.06", "C -8.12 7.84 26.27", "C -9.38 8.25 27.03", "C -9.09 9.11 28.26", "H -0.30 -3.13 11.83", "H -2.09 -3.17 11.93", "H -0.72 -0.45 11.99", "H -0.46 -1.48 13.40", "H -3.05 -1.75 13.53", "H -3.15 -0.37 12.43", "H -1.64 -0.45 15.12", "H -1.76 0.98 14.10", "H -4.27 0.99 14.44", "H -4.13 -0.44 15.45", "H -2.62 0.83 17.03", "H -2.79 2.27 16.02", "H -5.10 0.83 17.47", "H -5.28 2.27 16.45", "H -3.76 3.55 18.00", "H -3.58 2.12 19.02", "H -6.06 2.13 19.47", "H -6.24 3.56 18.44", "H -4.54 3.42 21.00", "H -4.71 4.85 19.98", "H -7.02 3.44 21.45", "H -7.19 4.86 20.42", "H -5.49 4.73 22.99", "H -5.66 6.16 21.96", "H -7.98 4.75 23.42", "H -8.14 6.18 22.40", "H -6.45 6.03 24.97", "H -6.61 7.46 23.95", "H -8.94 6.05 25.39", "H -9.10 7.49 24.37", "H -7.57 8.75 25.95", "H -7.43 7.31 26.96", "H -10.05 8.80 26.34", "H -9.93 7.34 27.33", "H -8.55 10.03 27.99", "H -8.48 8.57 28.99", "H -10.02 9.42 28.77"]}, "run_times": ["rev-vdW-DF2 relaxation of a molecule in VASP, with the learned potential PET-MAD-S choosing the steps, 3 runs (60 atoms): 833 to 1,070 s each on 32 vCPUs (AMD EPYC).", "single points of a molecule in VASP, in rev-vdW-DF2, optB88-vdW, BEEF-vdW (60 atoms): 626 s on 32 vCPUs (AMD EPYC).", "single points of a molecule in VASP, in r²SCAN+rVV10 (60 atoms): 760 s on 32 vCPUs (AMD EPYC).", "rev-vdW-DF2 relaxation of a molecule in VASP, with the learned potential PET-MAD-S choosing the steps (2 atoms): 160 s on 8 vCPUs (AMD EPYC).", "single points of a molecule in VASP, in rev-vdW-DF2, optB88-vdW, BEEF-vdW (2 atoms): 206 s on 8 vCPUs (AMD EPYC).", "single points of a molecule in VASP, in r²SCAN+rVV10 (2 atoms): 183 s on 8 vCPUs (AMD EPYC).", "search over packings with the learned potential PET-MAD-S and D3 (146 atoms): 838 s on 32 vCPUs (Intel Xeon).", "rev-vdW-DF2 relaxation in VASP, with the learned potential PET-MAD-S choosing the steps, 9 runs (75 to 146 atoms): 1,742 to 10,618 s each on 32 vCPUs (AMD EPYC).", "rev-vdW-DF2 relaxation in VASP, with the learned potential PET-MAD-S choosing the steps, 8 runs (16 to 28 atoms): 744 to 7,475 s each on 16 vCPUs (AMD EPYC).", "single points in VASP, in rev-vdW-DF2, optB88-vdW, BEEF-vdW, 4 runs (75 to 146 atoms): 2,992 to 9,180 s each on 32 vCPUs (AMD EPYC, Intel Xeon).", "single points in VASP, in r²SCAN+rVV10, 6 runs (16 to 146 atoms): 3,459 to 14,627 s each on 32 vCPUs (AMD EPYC, Intel Xeon).", "single points in VASP, in rev-vdW-DF2, with spin, 3 runs (75 to 146 atoms): 1,288 to 3,100 s each on 32 vCPUs (AMD EPYC, Intel Xeon).", "single points in VASP, in rev-vdW-DF2, optB88-vdW, BEEF-vdW, 4 runs (16 to 28 atoms): 3,317 to 6,641 s each on 16 vCPUs (AMD EPYC, Intel Xeon).", "search over packings with the learned potential PET-MAD-S and D3, 2 runs (75 to 79 atoms): 404 to 416 s each on 16 vCPUs (AMD EPYC)."]}